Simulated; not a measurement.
{"formula": "Sc5In2Sb", "space_group": "I4/mcm", "property": "a calculation that gave no result", "of": {"calculation": "magnetocrystalline anisotropy", "settings": {"functional": "r2SCAN", "self-consistent": false}}, "method": {"name": "magnetocrystalline anisotropy, for the crystal as relaxed in r²SCAN", "program": "dft"}, "caution": "The crystal's structure or ground state is in some doubt; see the notes after the results.", "structure": {"cell": {"a": 7.685, "c": 12.688}, "sites": [["Sc", "4c", 0, 0, 0], ["Sc", "16l", 0.1583, 0.6583, 0.1544], ["In", "8h", 0.3626, 0.8626, 0], ["Sb", "4a", 0, 0, 0.25]], "relaxed_in": "r²SCAN", "starting_structure": "a guess, made by putting other elements into a known structure and scaling its cell"}, "ground_state": {"method": "r²SCAN", "program": "dft", "energy_above_hull_meV_per_atom": 66, "magnetic_order": "ferromagnetic"}, "notes_on_the_results": {"notes": ["The anisotropy is not settled, since the spins' response to spin–orbit coupling could not be solved.", "The remaining notes are on the crystal's structure and ground state.", "DFT often gives a metal weak moments that the real one lacks, so this one's may not be real."]}, "run_times": {"this_calculation": ["r²SCAN single point with force-theorem magnetic anisotropy, stopped by an error (16 atoms, 5×5×5 k-mesh, spin-polarised): 61 s on 16 vCPUs (Intel Xeon)."]}}